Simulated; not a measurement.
{"reaction": "VCl4 + SiCl3 → VCl3 + SiCl4", "what": "Abstraction in the gas: SiCl3 takes Cl from V.", "about": "One reaction of two uncharged molecules in the gas. The first is a precursor for atomic layer or chemical vapour deposition, a fragment of one or the product of its earlier exchanges, and the other a co-reactant, etchant, by-product or radical that it may meet. Such reactions run where doses overlap, and are only analogues of those on a surface. The reaction was listed by rule, so the same pair may react faster in another way, and its molecules may never have been made. Each is taken as a monomer, though some, such as BH3 and many of Al's, dimerise. Formulas show which atoms are joined, and no multiple bonds.", "method": {"program": "PySCF 2.15.1, in Gaussian basis sets with density fitting. Elements beyond Kr have scalar-relativistic core potentials, and lighter ones no relativity.", "search": "The learned potential OrbMol-v2 searched each molecule's shapes, conformers and spins. It sought the path from random guesses with the bonds half made, and by drawing the free molecules together, and followed each saddle down on both sides. Isomers of one complex are taken to interconvert freely.", "structures": "The lowest few forms of each molecule and the lowest path's saddles were relaxed in ωB97X-D3(BJ), in def2-TZVP with def2-SVP on C and H. So were that path's intermediates, and the reactants' complex and the deepest one where the potential binds them by over 34 kJ/mol, in one whole spin. That functional also gave the harmonic vibrations (by finite differences), the dipoles, the Mayer bond orders and the Hirshfeld charges, whose free atoms are spherical, spin-restricted Hartree–Fock ones.", "energies": "Single points on those structures in def2-TZVPD, with no counterpoise correction. ωB97M-V is the main method, and each molecule has the spin that is lowest in it. Open shells are unrestricted, and so is a singlet saddle, pair's complex or molecule with a partly filled d shell, where ωB97X-D3(BJ) finds that lower. Those states were tested for stability only in that functional, from which the others start. The d⁰ molecules of Cr, Ru and Os were tested too, unless a doubt says otherwise, but are taken as open shells only where all four functionals prefer that by 8 kJ/mol or more, since exact exchange favours it. Other singlet molecules are restricted and untested. r²SCAN has no exact exchange, and usually puts barriers too low. Spin–orbit coupling is left out, but for the levels of free O, OH and halogen atoms, which are from separate first-order PBE0 runs in our DFT code.", "CCSD(T)": "On restricted Hartree–Fock orbitals with a frozen core, in def2-TZVPP, plus MP2's change on going to def2-QZVPP. It isn't extrapolated to a complete basis. Transition metals' outer s and p shells, and the d shells of Ga to Br and In to I, are correlated in these valence bases with no counterpoise correction, which overbinds their saddles and complexes (by up to 26 kJ/mol, or 39%, in a few tests in MP2).", "thermal_terms": "Ideal gases at 1 bar, of rigid rotors with unscaled harmonic vibrations, each in one conformer. The entropy of modes under about 100 cm⁻¹ is damped by Grimme's formula. All the methods share these terms.", "rates": "Transition-state theory from the free reactants over each saddle, with Eckart's tunnelling. That is in series with their meeting, as hard spheres 5 Å across, and with the products' parting, by detailed balance with such a meeting (or for a single product, with its falling apart at kT/h). They're forward rates, in the limit of high pressure, with any complex in a steady state. An error of 10 kJ/mol changes one eightfold at 300 °C. The shared entropies' error can be tenfold too, and isn't in the spread."}, "known_errors": ["Against measurements on small molecules, ωB97M-V missed three of our five marks. Its reaction enthalpies are off by 7 kJ/mol on average (8%) in 27 cases with no transition metal, which passed, and by 20 (24%) in 14 with one, which missed. Its 16 rates of abstraction are off threefold on average, which passed. Its 12 other rates are off twentyfold, and their changes between like cases by 106%, which missed. The worst are its only two of transition metals: Ti(NMe2)4 with NH3 is ten million times too slow, for no known reason, and Fe(CO)4 with H2, which changes spin, 20,000 times too fast. Its 20 activation energies are off by 7 kJ/mol (42%), which missed. In that order CCSD(T), which lacks that Ti case, is off by 6%, 16%, elevenfold, eightfold and 21%. Four more cases have no calculated rate. Nearly all the rates are of silanes and germanes, and none is of Mo, W, Ru, Rh or Ir, nor of an exchange between centres, a silylation, an addition to an oxo or a transfer of O.", "In 47 random cases with a rate, most of them small, a separate search from other random starts gave one over ten times higher in 1 (2%), by 300,000 times, and over ten times lower in 2.", "DFT refines only the potential's lowest saddle for a stage, unless that fails. "], "molecules": {"VCl4": {"spin": "doublet", "reacting_bonds": ["V–Cl 2.12 Å, order 1.20"], "charges_e": ["V +0.34"], "dipole_D": 0.0, "symmetry_number": 12}, "SiCl3": {"spin": "doublet", "dipole_D": 0.59, "symmetry_number": 3}, "VCl3": {"spin": "triplet", "other_spins_over_it_kJ_mol": {"singlet, as one determinant that mixes spins (⟨S²⟩ is 0.93 in ωB97M-V), so the pure spin's gap can be twice this": {"ωB97M-V": 39.8, "PW6B95-D3(BJ)": 39.0, "PBE0-D3(BJ)": 39.4, "r²SCAN-D4": 36.5}}, "charges_e": ["V +0.45"], "dipole_D": 0.45, "symmetry_number": 6}, "SiCl4": {"spin": "singlet", "reacting_bonds": ["Si–Cl 2.02 Å, order 1.25"], "charges_e": ["Si +0.34"], "dipole_D": 0.01, "symmetry_number": 12}}, "reaction_enthalpy_at_298_K_kJ_mol": {"ωB97M-V": -196.0, "PW6B95-D3(BJ)": -165.5, "PBE0-D3(BJ)": -158.2, "r²SCAN-D4": -112.3, "CCSD(T)": -149.7, "range": "83.7 kJ/mol, 54% of their mean size", "signs": "agree"}, "of_which_zero_point_kJ_mol": 0.6, "reaction_entropy_at_298_K_J_mol_K": -8.3, "ωB97M-V_reaction_free_energy_at_1_bar_kJ_mol": {"100 °C": -192.9, "200 °C": -191.9, "300 °C": -191.0, "400 °C": -190.0}, "paths": [{"whole_spin": "triplet", "tries": 64, "path": "The lowest found. A lower one may exist.", "stages": [{"no_barrier": "On the potential the free reactants can fall together into the products' complex with no barrier. ωB97X-D3(BJ) single points at 20 places on that approach, from +5 to -264 kJ/mol over those molecules in their lowest spins, show none over 4 kJ/mol, though one between two of them wouldn't show, and that functional and basis tend to bind more than ωB97M-V does."}], "lowest_complexes_found": [{"what": "the products' complex", "enthalpy_over_the_free_reactants_at_298_K_kJ_mol": {"ωB97M-V": -253.4, "PW6B95-D3(BJ)": -221.1, "PBE0-D3(BJ)": -212.7, "r²SCAN-D4": -164.8, "range": "88.6 kJ/mol, 42% of their mean size", "signs": "agree"}, "entropy_at_298_K_J_mol_K": -153.2, "parting": ["V–Cl 2.46 Å, order 0.42"], "forming": ["Si–Cl 2.09 Å, order 0.99"], "charge_on_the_first_reactants_atoms_e": -0.24, "spin_on_them": 1.99}, {"what": "the reactants' complex", "enthalpy_over_the_free_reactants_at_298_K_kJ_mol": {"ωB97M-V": -10.2, "PW6B95-D3(BJ)": -13.8, "PBE0-D3(BJ)": -11.4, "r²SCAN-D4": -7.6, "range": "6.2 kJ/mol, 58% of their mean size", "signs": "agree"}, "entropy_at_298_K_J_mol_K": -135.6, "parting": ["V–Cl 2.12 Å, order 1.17"], "forming": ["Si–Cl 3.89 Å, order 0.00"], "charge_on_the_first_reactants_atoms_e": -0.01, "spin_on_them": 1.0}]}], "rates": {"no_saddle": "The methods enter only by the reaction's free energy, so their agreement says nothing of the rate's error.", "°C": [100, 200, 300, 400], "log10_rate_constant_cm3_per_molecule_and_s": {"hard spheres": [-9.6, -9.6, -9.5, -9.5]}, "ωB97M-V_log10_chance_per_collision": [0.0, 0.0, 0.0, 0.0], "ωB97M-V_limited_at_300_°C_by": "the reactants' meeting, so this is only a ceiling, and the need to line up can make the real rate far lower"}, "run_times": ["search over shapes, conformers and spins, with the learned potential OrbMol-v2, 4 runs (4 to 5 atoms): 10 to 15 s each on 4 vCPUs (AMD EPYC, Intel Xeon).", "ωB97X-D3(BJ) relaxations and vibrations, and single points in four functionals, in PySCF, 2 runs (4 to 5 atoms): 1,055 to 1,473 s each on 16 vCPUs (AMD EPYC).", "ωB97X-D3(BJ) relaxations and vibrations, and single points in four functionals, in PySCF (4 atoms): 217 s on 4 vCPUs (AMD EPYC).", "ωB97X-D3(BJ) relaxations and vibrations, and single points in four functionals, in PySCF (5 atoms): 105 s on 8 vCPUs (AMD EPYC).", "search for a reaction's path, with the learned potential OrbMol-v2 (9 atoms): 136 s on 16 vCPUs (AMD EPYC).", "ωB97X-D3(BJ) single points along a path, in PySCF (9 atoms): 3,946 s on 16 vCPUs (AMD EPYC).", "ωB97X-D3(BJ) relaxation of a complex, its vibrations, and single points in four functionals, in PySCF, 2 runs (9 atoms): 1,930 to 3,571 s each on 16 vCPUs (AMD EPYC).", "CCSD(T) in a triple-zeta basis, and MP2 in that and a quadruple-zeta one, in PySCF (5 atoms): 1,259 s on 16 vCPUs (Intel Xeon).", "CCSD(T) in a triple-zeta basis, and MP2 in that and a quadruple-zeta one, in PySCF, 3 runs (4 to 5 atoms): 164 to 536 s each on 8 vCPUs (AMD EPYC)."]}